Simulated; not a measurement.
{"title": "Ordered monolayers of R–SO₃H (R = butyl) on bare Ni(111)", "method": "Plane-wave PAW DFT in VASP 6.6.1, at 0 K with no vibrations. rev-vdW-DF2 relaxed the structures, and r²SCAN+rVV10, optB88-vdW and BEEF-vdW are single points on those. The three vdW-DFs use VASP's recommended PAW datasets at 500 eV, and r²SCAN+rVV10 harder ones at 600 eV. The single points have real-space projectors, a dipole correction and on a metal a finer mesh of k-points than the relaxations. Smearing is Gaussian, of 0.15 eV on a metal and otherwise 0.03, and energies are extrapolated to none. At each density, rigid molecules with extended chains were packed from random starts, the learned potential PET-MAD-S with D3 relaxed and varied the best of those, and DFT relaxed the lowest few. The free molecule is the lowest of up to four conformers, with its chain extended. The face is a ferromagnet, with collinear spins.", "known_errors": "This kind of calculation missed our marks against measured monolayers, each of which was compared at its measured density, or else at the one with the lowest energy per molecule. For 33 layers the change of work function was off by 0.5 to 0.6 eV (69 to 87%, by the functional), mostly too negative, which is about as poor as guessing one value. Only 8 of those were measured from a clean face, and there rev-vdW-DF2 was off by 0.4 eV (56%). The tilts of 22 were off by 23° (109%), mostly too large. The thicknesses of 13 were off by 18%, and the densities of 18 by 19%, both mostly too small. The energies are unchecked. A second, harder search of 55 random layers found a packing over 0.1 eV lower for 3 of them, by up to 0.3 eV (16%). It moved their changes of work function, which depend strongly on the packing, by about 0.14 eV (12%) on average, and by up to 1.6 eV. Finer k-points moved 16 layers' energies by at most 0.02 eV (0.3% on average). The layer is a perfect crystal with at most three molecules in its cell, on a flat face. So small a cell can space the heads unevenly, which overstates a layer's crowding. A real layer has disordered chains, domains and pinholes, and may rebuild the face, as thiolates do on Cu, Ag and Au by binding adatoms. The search started from the stated form of the head, with acidic protons free to move, so another form may be lower. No barrier to forming the layer, or to its falling apart, was calculated. The energies leave out the entropy that a gas loses on binding, and any solvent, so they don't by themselves say which density forms. ", "face": {"name": "bare Ni(111)", "made": "The slab was cut from the bulk crystal, with 4 atomic layers. The lowest 2 are held at the bulk's places. It keeps the lattice constants of r²SCAN+rVV10, and was relaxed again in each layer's own cell."}, "molecule": {"formula": "C₄H₁₀O₃S", "smiles": "OS(=O)(=O)CCCC", "R": "butyl"}, "equation": "R–SO₃H → RSO₃* + ½ H₂", "notation": "* marks what is on the face, and a negative energy is downhill from the clean face and the gas. A tilt is from the face's normal, and the thickness runs from the clean face's highest atom to each molecule's highest, both other than H, and is averaged over the cell's molecules. The change of work function is that of the vacuum level over the face, against that under the slab. The change of moment is the whole cell's spin less the clean slab's, and is uncertain by about 0.2 μB, a third of a thiolate's.", "layers": [{"molecules_per_nm²": 4.81, "area_per_molecule_Å²": 20.8, "molecules_in_the_cell": 1, "k_points": "8×10, and 6×7 in r²SCAN+rVV10", "energy_of_the_equation_per_molecule_eV": {"rev-vdW-DF2": -1.34, "r²SCAN+rVV10": -1.77, "optB88-vdW": -1.64, "BEEF-vdW": -0.89}, "energy_per_area_in_rev-vdW-DF2_eV_per_nm²": -6.4, "change_of_work_function_eV": {"rev-vdW-DF2": -0.66, "r²SCAN+rVV10": -0.51, "optB88-vdW": -0.61, "BEEF-vdW": -0.46}, "change_of_moment_per_molecule_μB": {"rev-vdW-DF2": 0.2, "r²SCAN+rVV10": 0.1, "optB88-vdW": 0.2, "BEEF-vdW": 0.2}, "work_function_of_the_clean_slab_eV": {"rev-vdW-DF2": 5.36, "r²SCAN+rVV10": 5.0, "optB88-vdW": 5.38, "BEEF-vdW": 5.27}, "tilt_of_each_tail_degrees": [32], "thickness_Å": 7.3, "gauche_bonds_within_the_cell's_tails": 0, "each_molecule's_bonds_to_the_face_Å": ["O–Ni 1.95, O–Ni 1.97"], "packings_relaxed_with_the_potential": 74, "DFT's_other_packings_above_it_eV_per_molecule": [0.09, 0.18]}, {"molecules_per_nm²": 3.85, "area_per_molecule_Å²": 26.0, "molecules_in_the_cell": 1, "k_points": "7×10, and 5×8 in r²SCAN+rVV10", "energy_of_the_equation_per_molecule_eV": {"rev-vdW-DF2": -1.28, "r²SCAN+rVV10": -1.72, "optB88-vdW": -1.55, "BEEF-vdW": -0.9}, "energy_per_area_in_rev-vdW-DF2_eV_per_nm²": -4.9, "change_of_work_function_eV": {"rev-vdW-DF2": -0.48, "r²SCAN+rVV10": -0.41, "optB88-vdW": -0.44, "BEEF-vdW": -0.29}, "change_of_moment_per_molecule_μB": {"rev-vdW-DF2": 0.2, "r²SCAN+rVV10": 0.2, "optB88-vdW": 0.2, "BEEF-vdW": 0.2}, "work_function_of_the_clean_slab_eV": {"rev-vdW-DF2": 5.37, "r²SCAN+rVV10": 5.03, "optB88-vdW": 5.39, "BEEF-vdW": 5.28}, "tilt_of_each_tail_degrees": [44], "thickness_Å": 6.7, "gauche_bonds_within_the_cell's_tails": 0, "each_molecule's_bonds_to_the_face_Å": ["O–Ni 1.96, O–Ni 1.96"], "packings_relaxed_with_the_potential": 73, "DFT's_other_packings_above_it_eV_per_molecule": [0.15, 0.15]}, {"molecules_per_nm²": 3.21, "area_per_molecule_Å²": 31.2, "molecules_in_the_cell": 1, "k_points": "7×9, and 5×6 in r²SCAN+rVV10", "energy_of_the_equation_per_molecule_eV": {"rev-vdW-DF2": -1.39, "r²SCAN+rVV10": -1.78, "optB88-vdW": -1.66, "BEEF-vdW": -1.09}, "energy_per_area_in_rev-vdW-DF2_eV_per_nm²": -4.5, "change_of_work_function_eV": {"rev-vdW-DF2": -0.08, "r²SCAN+rVV10": 0.0, "optB88-vdW": -0.05, "BEEF-vdW": 0.09}, "change_of_moment_per_molecule_μB": {"rev-vdW-DF2": 0.2, "r²SCAN+rVV10": 0.3, "optB88-vdW": 0.2, "BEEF-vdW": 0.2}, "work_function_of_the_clean_slab_eV": {"rev-vdW-DF2": 5.36, "r²SCAN+rVV10": 5.01, "optB88-vdW": 5.39, "BEEF-vdW": 5.27}, "tilt_of_each_tail_degrees": [51], "thickness_Å": 6.1, "gauche_bonds_within_the_cell's_tails": 0, "each_molecule's_bonds_to_the_face_Å": ["O–Ni 1.95, O–Ni 1.97"], "packings_relaxed_with_the_potential": 80, "DFT's_other_packings_above_it_eV_per_molecule": [0.1, 0.18]}], "between_the_densities": {"molecules_per_nm²_with_the_lowest_energy_per_molecule": {"rev-vdW-DF2": 3.21, "r²SCAN+rVV10": 3.21, "optB88-vdW": 3.21, "BEEF-vdW": 3.21}, "one_density_is_within_0.05_eV_of_the_lowest_in_every_method": true, "energy_of_each_added_molecule_eV": {"from 3.21 to 3.85 per nm²": {"rev-vdW-DF2": -0.7, "r²SCAN+rVV10": -1.4, "optB88-vdW": -1.0, "BEEF-vdW": 0.1}, "from 3.85 to 4.81 per nm²": {"rev-vdW-DF2": -1.6, "r²SCAN+rVV10": -2.0, "optB88-vdW": -2.0, "BEEF-vdW": -0.8}}, "note": "An added molecule's energy is a small difference between two layers, which magnifies their errors several times."}, "structure_of_one_layer": {"molecules_per_nm²": 4.81, "cell_Å": [[-4.901, 0.0, 0.0], [0.0, -4.244, 0.0], [0.0, 0.0, 36.0]], "atoms_Å": ["Ni -2.45 -2.83 1.00 held", "Ni -1.23 -3.54 3.00 held", "Ni -4.90 -0.01 5.00", "Ni -3.70 -0.72 7.08", "Ni 0.00 -2.83 1.00 held", "Ni -3.68 -3.54 3.00 held", "Ni -2.46 0.00 5.03", "Ni -1.23 -0.72 6.95", "Ni -1.23 -0.71 1.00 held", "Ni 0.00 -1.41 3.00 held", "Ni -3.66 -2.12 5.04", "Ni -2.44 -2.84 7.10", "Ni -3.68 -0.71 1.00 held", "Ni -2.45 -1.41 3.00 held", "Ni -1.23 -2.13 5.01", "Ni -4.91 -2.84 6.96", "O -3.95 -0.56 9.01", "S -3.21 0.42 9.89", "O -4.13 1.23 10.66", "O -2.24 1.22 9.05", "C -2.21 -0.53 11.02", "C -1.73 0.31 12.20", "C -0.86 -0.53 13.14", "C -0.29 0.28 14.31", "H -1.37 -0.94 10.42", "H -2.86 -1.35 11.33", "H -1.15 1.16 11.84", "H -2.61 0.70 12.75", "H -0.04 -0.99 12.57", "H -1.47 -1.37 13.54", "H 0.34 1.11 13.94", "H 0.33 -0.35 14.96", "H -1.09 0.71 14.93"]}, "run_times": ["rev-vdW-DF2 relaxation of a molecule in VASP, with the learned potential PET-MAD-S choosing the steps, 3 runs (18 atoms): 219 to 421 s each on 32 vCPUs (AMD EPYC, Intel Xeon).", "single points of a molecule in VASP, in rev-vdW-DF2, optB88-vdW, BEEF-vdW (18 atoms): 311 s on 32 vCPUs (AMD EPYC).", "single points of a molecule in VASP, in r²SCAN+rVV10 (18 atoms): 372 s on 32 vCPUs (AMD EPYC).", "rev-vdW-DF2 relaxation of a molecule in VASP, with the learned potential PET-MAD-S choosing the steps (2 atoms): 160 s on 8 vCPUs (AMD EPYC).", "single points of a molecule in VASP, in rev-vdW-DF2, optB88-vdW, BEEF-vdW (2 atoms): 206 s on 8 vCPUs (AMD EPYC).", "single points of a molecule in VASP, in r²SCAN+rVV10 (2 atoms): 183 s on 8 vCPUs (AMD EPYC).", "search over packings with the learned potential PET-MAD-S and D3, 3 runs (33 to 41 atoms): 162 to 221 s each on 16 vCPUs (Intel Xeon).", "rev-vdW-DF2 relaxation in VASP, with the learned potential PET-MAD-S choosing the steps, 17 runs (16 to 41 atoms): 904 to 12,906 s each on 16 vCPUs (AMD EPYC, Intel Xeon).", "single points in VASP, in rev-vdW-DF2, optB88-vdW, BEEF-vdW, with spin, 10 runs (16 to 41 atoms): 1,719 to 5,328 s each on 32 vCPUs (AMD EPYC, Intel Xeon).", "single points in VASP, in r²SCAN+rVV10, with spin, 6 runs (16 to 41 atoms): 3,104 to 12,304 s each on 32 vCPUs (AMD EPYC, Intel Xeon)."]}